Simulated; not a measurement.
{"property": "segregation of a dopant, solute or vacancy to a planar fault", "host": "Ti", "host_structure": "hcp", "fault": "top of the slip by 1/3[-1 2 -1 0] on (1 0 -1 0)", "guest": "Al on a site of Ti", "series": ["Guests on sites of Ti at the top of the slip by 1/3[-1 2 -1 0] on (1 0 -1 0) in hcp Ti"], "definition": "A negative one means that the fault binds the guest. The crystal has slipped by 0.35 of the vector, where its energy is highest, so a negative one lowers the barrier to slip.", "method": "r²SCAN, with plane waves and PAW, in a fixed periodic cell of 144 sites, in which the faults lie 23 Å apart and the guest 11.0 Å from its images. The learned potential PET-MAD, which knows no charge, relaxed 15 starts, with the guest or its neighbours pushed off each site. r²SCAN relaxed every atom, from each ideal site, keeping each start's symmetry, with each atomic plane's centre held sideways. The plane waves faded out smoothly about a cutoff of 360 eV, with Gaussian smearing of 0.2 eV, and energies are taken to zero width. It was relaxed on 3×3×1 k-points, and its energy is on 6×6×2. The DFT code's search for lower electronic states ran on each final structure, on the coarser mesh, and included magnetic ones. PBEsol and RPBE repeated the main sites as single points on r²SCAN's structures, at 330 and 330 eV. The structures were scaled by 0.989 for PBEsol and 1.011 for RPBE, which brings the pure host to that functional's own volume. There is no spin–orbit coupling, and no vibration or temperature. Neighbours are listed out to 3.51 Å, or to 1.22 times the nearest one's distance if that is more.", "known_errors": "These segregation energies haven't been checked against measurements. Wider or longer cells, or denser k-meshes, moved the energies of ten substitutional solutes in nonmagnetic elemental metals by 0.005 eV (5%) on average, and at most by 0.02. Larger cells weren't tried in compounds. A search with three times the starts and no symmetry changed one of 13 cases drawn at random, none of them an interstitial, by over 0.01 eV. That was Ni in TiN, by 0.06, which can leave its site in several directions. A metal's expansion is an estimate, corrected by the finer mesh's stress and a guessed stiffness, and can differ by 0.05 Å from its relaxed structure's.", "doubts": ["Some of these results are doubtful; see the notes after them."], "segregation_energy_on_the_site_nearest_the_fault's_middle_eV": {"PBEsol": 0.224, "RPBE": 0.229}, "lowest_site_near_the_fault": {"height_ang": -1.85, "segregation_energy_eV": {"PBEsol": -0.013, "RPBE": -0.057}}, "clean_fault_r2SCAN": {"energy_mJ_per_m2": 294, "expansion_along_the_normal_ang": 0.18, "volume_for_each_site_ang3": 17.45}, "perfect_crystal_r2SCAN": {"space_group": "P6_3/mmc (194)", "unstrained_cell_to_which_the_indices_refer": {"a_ang": 2.936, "b_ang": 2.936, "c_ang": 4.639, "alpha": 90.0, "beta": 90.0, "gamma": 120.0}, "bulk_modulus_at_fixed_shape_and_sites_GPa": 117}, "structures_r2SCAN": {"about": "The atoms are those nearest the guest, in Å from it, with z along the fault's normal.", "cell_ang": [[5.872, -9.278, 0.0], [5.872, 9.278, 0.0], [0.44, 0.0, 23.067]], "at_a_height_of_-0.81_ang": ["Al 0.000 0.000 0.000", "Ti 0.484 0.000 2.723", "Ti -2.868 0.000 0.093", "Ti 1.491 2.290 -0.983", "Ti 1.491 -2.290 -0.983", "Ti -1.390 0.000 -2.557", "Ti -1.406 2.363 -1.068", "Ti -1.406 -2.363 -1.068", "Ti -0.999 2.309 1.589", "Ti -0.999 -2.309 1.589", "Ti 1.499 0.000 -2.581", "Ti 3.025 0.000 0.126", "Ti 1.989 2.302 1.722", "Ti 1.989 -2.302 1.722", "Ti -2.467 0.000 2.750", "Ti 0.047 2.335 -3.523", "Ti 0.047 -2.335 -3.523", "Ti 3.450 0.000 2.759", "Ti 0.034 4.630 -0.015", "Ti 0.034 -4.630 -0.015", "Ti -3.907 -2.323 1.680", "Ti -3.907 2.323 1.680", "Ti 0.476 2.317 4.249", "Ti 0.476 -2.317 4.249", "Ti -4.322 -2.313 -0.982", "Ti -4.322 2.313 -0.982", "Ti -4.333 0.000 -2.562", "Ti -2.874 -2.318 -3.510", "Ti -2.874 2.318 -3.510", "Ti 4.434 0.000 -2.575"], "at_the_reference": ["Al 0.000 0.000 0.000", "Ti 0.001 -2.303 -1.657", "Ti 0.001 2.303 -1.657", "Ti -1.443 -2.308 0.841", "Ti -1.443 2.308 0.841", "Ti 1.445 -2.308 0.840", "Ti 1.445 2.308 0.840", "Ti 1.430 0.000 2.526", "Ti -1.429 0.000 2.527", "Ti -2.908 0.000 -0.032", "Ti 2.910 0.000 -0.033", "Ti -1.477 0.000 -2.510", "Ti 1.479 0.000 -2.510", "Ti -2.967 -2.341 -1.704", "Ti -2.967 2.341 -1.704", "Ti 2.969 -2.342 -1.704", "Ti 2.969 2.342 -1.704", "Ti 0.001 -2.341 3.441", "Ti 0.001 2.341 3.441", "Ti 0.001 4.620 -0.008", "Ti 0.001 -4.620 -0.008", "Ti -1.465 -2.314 -4.218", "Ti -1.465 2.314 -4.218", "Ti 1.466 -2.314 -4.218", "Ti 1.466 2.314 -4.218", "Ti 4.397 -2.319 0.850", "Ti 4.397 2.319 0.850", "Ti -2.929 -2.317 3.395", "Ti -2.929 2.317 3.395", "Ti 2.931 -2.317 3.394"]}, "notes_on_the_results": {"doubts": ["r²SCAN gave the host's atoms moments of up to 0.66 μB, though it isn't a magnet, and magnetised the fault even without a guest. It tends to overstate metals' magnetism."]}, "run_times": ["r²SCAN relaxation of the perfect crystal, in the DFT code (2 atoms): 17 s on 8 vCPUs (AMD EPYC).", "r²SCAN single points of the perfect crystal, in the DFT code (18 atoms): 259 s on 8 vCPUs (AMD EPYC).", "r²SCAN relaxations and single points along a slip, in the DFT code, 2 runs (18 atoms): 1,032 to 3,156 s each on 16 vCPUs (AMD EPYC).", "a search of a guest's sites and forms on the learned potential PET-MAD (144 atoms): 30 s on 16 vCPUs (Intel Xeon).", "r²SCAN runs of the wide cell without a guest, in the DFT code, 2 runs (144 atoms): 74 to 595 s each on 16 vCPUs (AMD EPYC).", "r²SCAN relaxation and single point of a guest at one site, in the DFT code, 5 runs (144 atoms): 5,891 to 15,154 s each on 32 vCPUs (AMD EPYC, AMD EPYC 9755, Intel Xeon).", "PBEsol search for the perfect crystal's volume, in the DFT code (2 atoms): 5 s on 8 vCPUs (AMD EPYC).", "PBEsol single points on r²SCAN's structures, in the DFT code, 3 runs (144 atoms): 1,253 to 3,683 s each on 16 vCPUs (Intel Xeon).", "RPBE search for the perfect crystal's volume, in the DFT code (2 atoms): 7 s on 8 vCPUs (AMD EPYC).", "RPBE single points on r²SCAN's structures, in the DFT code, 3 runs (144 atoms): 1,784 to 2,116 s each on 16 vCPUs (Intel Xeon)."]}